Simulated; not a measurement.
{"formula": "Ca2Au3In6", "space_group": "P-62m", "property": "orbital make-up of the electronic states", "method": {"name": "r²SCAN, with Löwdin's projections of the states", "program": "our DFT code", "known_error": "In our tests on 61 crystals, our DFT code and VASP agreed within 0.05 eV on a centre and 1 point on a share nine times in ten, but another choice of orbitals often changes a share by 10 to 60% of itself, and typically moves a centre by 0.1 eV, or by 0.3 for an early metal's d and 0.7 for a metal's p."}, "notes": ["Our DFT code projects the states on free atoms' orbitals, made orthogonal by Löwdin's method, and our own script averages over energy, so counts and shares are approximate.", "A shell's centre is the mean energy of the middle 80% of its filled states, over all its element's atoms, and its marks are the means around their 10% and 90% points. Its count includes its share of the bonds, so a formally empty shell has one too.", "Energies are from the Fermi level, and states are counted down to −12 eV, or −17 for In 5s and In 5p. A shell may have gaps between its marks, so its centre is a mean and needn't be a level. Weight in a distant band can pull a mark far out, and the centre too.", "Densities of states are of both spins, and are converged to about 5%, except beside narrow peaks and in dips. Those at the Fermi level are averaged over about 0.1 eV, so beside a steep edge they take in its tail.", "The rest of the states lies in shells that aren't named, such as most elements' outer s, or in no orbital, as between the atoms. Most metals' empty p shells aren't projected on, so their neighbours' counts and shares take in part of that weight.", "The empty d shell of Ca is projected on for the shares, and not for the counts.", "The d shell of Ca is wide enough to take in part of the neighbours' states, so its weight at the Fermi level can be too high.", "These states are calculated without spin–orbit coupling, which would split Au 5d and In 5p."], "structure": {"cell": {"a": 8.375, "c": 4.526}, "sites": [["Ca", "2c", "1/3", "2/3", 0], ["Au", "3g", 0.3809, 0, 0.5], ["In", "3f", 0.2037, 0, 0], ["In", "3g", 0.6979, 0, 0.5]], "relaxed_in": "r²SCAN", "starting_structure": "a guess, made by putting other elements into a known structure and scaling its cell"}, "values": {"filled_shells": {"Au 5d": {"electrons_per_atom": 9.6, "centre_eV": -4.92, "lower_mark_eV": -5.7, "upper_mark_eV": -3.9}, "In 5s": {"electrons_per_atom": 1.2, "centre_eV": -5.55, "lower_mark_eV": -8.8, "upper_mark_eV": -1.5}, "In 5p": {"electrons_per_atom": 2.3, "centre_eV": -3.03, "lower_mark_eV": -7.2, "upper_mark_eV": -0.5}}, "states_at_the_fermi_level_per_eV_per_atom": 0.31, "mean_states_per_eV_per_atom_in_ranges_from_the_fermi_level": {"−1.5 to 0 eV": 0.43, "−0.3 to 0 eV": 0.42, "0 to 0.3 eV": 0.29, "0 to 1.5 eV": 0.3}, "shares_at_the_fermi_level_percent": {"In 5p": 60, "Ca 3d": 15, "In 5s": 10, "Au 5d": 5, "the rest": 11}, "states_at_the_fermi_level_per_eV_per_atom_of_its_element": {"Ca 3d": 0.25, "Au 5d": 0.056, "In 5s": 0.057, "In 5p": 0.35}}, "ground_state": {"method": "r²SCAN", "program": "our DFT code", "energy_above_hull_meV_per_atom": 55, "magnetic_order": "none"}, "notes_on_the_results": {"notes": ["Within 1.5 eV of the Fermi level the density of states, per eV and atom and averaged over about 0.1 eV, is highest (0.49) at −1.00 eV. It stays above half of that from −2.68 to +1.38 eV, which reaches beyond those 1.5 eV. Within 1.5 eV of the Fermi level it is lowest (0.23) at +1.45 eV."]}, "run_times": {"this_property": ["Our DFT code, r²SCAN single point with density of states, 2 runs (11 atoms, 200 k-points, 1,215-point k-mesh for the density of states): 28 to 32 s each on 16 vCPUs (AMD EPYC).", "Of these, the runs added for the analysis of the shells (methods run: r²SCAN) used 7.5 vCPU-minutes.", "Of these, the runs added for the analysis of the Fermi level (methods run: r²SCAN) used 8.5 vCPU-minutes.", "A calculation may also rest on runs that weren't added for it."]}}